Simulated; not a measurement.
{"formula": "Ca2TiO4", "space_group": "P2_1/c", "property": "Bader charges", "method": {"name": "r²SCAN, with Bader's analysis of the density", "program": "our DFT code", "known_error": "In our tests on over 100 crystals, our DFT code's and VASP's mean charges of an element differed by 0.01 e in the median, and by about 0.3 e at most, in perchlorates, where our DFT code's match a calculation with all the electrons."}, "notes": ["Sites are numbered by element in the order of the structure's list, and are given only where an element's atoms differ by 0.05 e or more.", "A Bader charge is not an oxidation state: in a salt it's usually smaller, and in an alloy it also counts how the atoms share the space.", "Our own script averages the atoms' charges, and gives any maximum of the density on a bond between two like atoms of a non-metal or metalloid to those atoms.", "The remaining notes are on the crystal's structure and ground state.", "In a wide-gap oxide of Ti, V, Nb, Ta, Mo or W, the gap in r²SCAN is typically 0 to 15% below the measured edge of absorption, by our tests."], "caution": "The crystal's structure or ground state is in some doubt; see the notes after the results.", "values": {"mean_charges_e": {"Ca": 1.6, "Ti": 2.16, "O": -1.34}, "charges_of_unlike_sites_e": {"O1": -1.35, "O2": -1.3, "O3": -1.37, "O4": -1.34}, "mean_basin_volumes_Å3": {"Ca": 12.0, "Ti": 8.2, "O": 15.6}}, "structure": {"cell": {"a": 5.756, "b": 6.976, "c": 10.414, "beta": 115.22}, "sites": [["Ca", "4e", -0.0027, 0.0049, 0.2922], ["Ca", "4e", 0.27, 0.1532, 0.061], ["Ti", "4e", 0.3678, 0.718, 0.0821], ["O", "4e", 0.1402, 0.6552, 0.6331], ["O", "4e", 0.2589, 0.0232, 0.5431], ["O", "4e", 0.2949, 0.2375, 0.2881], ["O", "4e", 0.3093, 0.6528, 0.4198]], "relaxed_in": "r²SCAN", "starting_structure": "a guess, made by putting other elements into another crystal's structure, and relaxing or resizing it with learned potentials"}, "ground_state": {"method": "r²SCAN", "program": "our DFT code", "energy_above_hull_meV_per_atom": 54, "magnetic_order": "none"}, "notes_on_the_results": {"notes": ["The remaining notes are on the crystal's structure and ground state.", "The crystal lies 54 meV per atom above another structure of this formula, one built by analogy with a form of Ca₂GeO₄, in space group Pnma."]}, "run_times": {"this_property": ["Our DFT code, r²SCAN single point with Bader charges (28 atoms, 112 k-points): 17 s on 16 vCPUs (AMD EPYC)."]}}